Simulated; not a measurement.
{"formula": "Na2TiPoO6", "space_group": "R3", "property": "effective masses", "method": {"name": "r²SCAN without spin–orbit coupling or phonons, as the bare bands' conductivity masses, averaged over each edge's carriers at 300 K", "program": "The DFT code and BoltzTraP2 26.3.1"}, "notes": ["A carrier's mass is the harmonic mean over directions.", "The distance to the next band is the least at one k-point, among the states within 0.1 eV of the edge.", "Coordinates of k are in the reciprocal axes of the conventional cell.", "The remaining notes are on the crystal's structure and ground state.", "Nearly all the compounds of Po from which the hull is built are copies of like elements' compounds, so a missing competing phase is likelier than usual."], "caution": "Some of these results are doubtful; see the notes after them.", "structure": {"cell": {"a": 5.364, "c": 15.758}, "sites": [["Na", "3a", 0, 0, 0], ["Na", "3a", 0, 0, 0.2805], ["Ti", "3a", 0, 0, 0.4859], ["Po", "3a", 0, 0, 0.7954], ["O", "9b", 0.0244, 0.3976, 0.0668], ["O", "9b", 0.0585, 0.7212, 0.5439]], "relaxed_in": "r²SCAN", "starting_structure": "a guess, made by putting other elements into another crystal's structure, with its cell estimated from like compounds, by learned potentials and a fit to DFT's volumes"}, "values": {"electron_mass_mₑ": 0.76, "electron_masses_by_direction_mₑ": {"in the ab plane": 0.53, "along c": 7.0}, "electron_density_of_states_mass_mₑ": 1.1, "effective_density_of_conduction_states_at_300_K_per_cm3": 2.8e+19, "conduction_bottom_at": "Γ", "distance_to_the_next_conduction_band_eV": 2.62, "hole_mass_mₑ": 7.9, "hole_masses_by_direction_mₑ": {"in the ab plane": 6.8, "along c": 12}, "hole_density_of_states_mass_mₑ": 19, "effective_density_of_valence_states_at_300_K_per_cm3": 2.1e+21, "valence_top_at": "near k = (0.46, −0.23, 0.17)", "distance_to_the_next_valence_band_eV": 0.0}, "ground_state": {"method": "r²SCAN", "program": "dft", "energy_above_hull_meV_per_atom": 25, "magnetic_order": "none"}, "notes_on_the_results": {"notes": ["HSE06 puts the valence top near k = (0, 0, 1), so the holes' masses may differ from these.", "The remaining notes are on the crystal's structure and ground state.", "Spin–orbit coupling narrows the gap in r²SCAN little, if at all. In our tests on such compounds of Pb, Bi or Po, that gap was typically 20 to 30% narrower than HSE06's, which may itself be too wide."], "on_the_method": {"known_error": "We have no test on bands as narrow as its holes', whose masses depend strongly on the functional, and whose real carriers often hop as small polarons, while in our tests the electrons' masses of 12 semiconductors were 8% off HSE06's."}}, "run_times": {"this_property": ["r²SCAN single point with band energies, 2 runs (10 atoms, 81 k-points): 14 s (bands at 1 k-point) and 33 s (bands at 74 k-points) on 4 vCPUs (Intel Xeon).", "r²SCAN single point with band energies, 4 runs (10 atoms, 81 k-points): from 12 s (bands at 255 k-points) to 25 s (bands at 295 k-points) on 16 vCPUs (Intel Xeon), summing to 84 s.", "BoltzTraP2, band interpolation and Boltzmann transport (10 atoms, 6 bands, 588 irreducible k-points): 11 s on 4 vCPUs (AMD EPYC).", "Together these used 26 vCPU-minutes."]}}